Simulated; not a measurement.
{"formula": "Ag3BiCd2O6", "space_group": "C2/m", "property": "phonon spectrum", "method": {"name": "harmonic phonons by finite displacements in r²SCAN", "program": "The DFT code for the forces and phonopy 4.13 for the interpolation, with our own scripts for the force constants and sums", "known_error": "In our tests on crystals that r²SCAN makes metals without moments, the entropy at 298 K was typically 2% from the measured one and at worst 13% too low (13 crystals), the highest optical frequency at Γ, without any longitudinal shift, typically 4% and at worst 14% (14), and the zone's boundary wasn't tested."}, "notes": ["The force constants are from frozen waves at 6 distinct wavevectors, on a superlattice that is at least 11 Å across. The softest waves were calculated again with more k-points.", "The electrons are smeared by 0.15 eV, which weakens any anomaly that comes from the Fermi surface.", "The sums over the modes are given whether or not the crystal survives to each temperature, and leave out anharmonicity, thermal expansion and the electrons' part.", "The k-points can move a metal's low modes far: in our tests a denser mesh raised one by half in one metal, and made a large imaginary one real in another.", "An instability that the Fermi surface causes between the calculated wavevectors could be missed, as could a weak one to a uniform strain.", "The Debye temperature is that of a Debye spectrum with the same mean frequency, and can lie far from the usual one, which rests on the sound waves.", "Wavevectors q are in the reciprocal axes of the conventional cell. After ≡ comes the shortest equivalent one.", "The vibrations are calculated without spin–orbit coupling, which can shift them with such heavy atoms.", "The remaining notes are on the crystal's structure and ground state.", "r²SCAN puts Cu's and Ag's filled d levels too high, so such a compound's gap is typically 0.8 to 1.5 eV too narrow, and can close."], "caution": "Some of these results are doubtful; see the notes after them.", "values": {"has_imaginary_modes": false, "highest_frequency_cm-1": 613, "optical_frequencies_at_gamma_cm-1": [37, 47, 53, 72, 73, 74, 77, 90, 114, 125, 162, 176, 179, 189, 218, 266, 279, 296, 300, 307, 350, 370, 372, 414, 415, 424, 469, 496, 528, 532, 533, 565, 577], "frequencies_at_zone_boundary_cm-1": {"q = (0, 0, 1/2)": [18, 20, 37, 48, 56, 56, 62, 67, 71, 90, 118, 125, 141, 162, 166, 178, 179, 187, 283, 289, 294, 295, 297, 346, 366, 369, 415, 420, 423, 472, 490, 533, 538, 557, 566, 613], "q = (1, 0, 0) ≡ (0, 1, 0)": [36, 41, 41, 45, 51, 56, 58, 79, 81, 90, 106, 112, 130, 150, 154, 157, 196, 219, 238, 284, 297, 316, 335, 339, 376, 389, 432, 433, 444, 459, 507, 520, 539, 540, 567, 569], "q = (1/2, 1/2, 1/2)": [37, 43, 51, 56, 57, 69, 80, 83, 86, 94, 106, 108, 128, 133, 145, 181, 184, 215, 229, 296, 312, 314, 324, 337, 365, 384, 410, 438, 451, 454, 504, 504, 530, 564, 570, 590], "q = (1, 0, 1/2) ≡ (0, 1, 1/2)": [39, 50, 53, 58, 61, 71, 77, 83, 95, 101, 109, 114, 122, 132, 140, 177, 188, 200, 242, 294, 312, 327, 328, 329, 364, 366, 415, 436, 451, 457, 500, 521, 539, 540, 573, 595], "q = (1/2, 1/2, 0)": [44, 45, 47, 47, 53, 65, 68, 79, 82, 88, 102, 111, 134, 147, 148, 169, 192, 200, 246, 290, 312, 321, 329, 334, 377, 380, 424, 427, 453, 456, 507, 532, 538, 538, 553, 581]}, "dispersion_cm-1": {"(ζ, 0, 0)": {"ζ = 0": [0, 0, 0, 37, 47, 53, 72, 73, 74, 77, 90, 114, 125, 162, 176, 179, 189, 218, 266, 279, 296, 300, 307, 350, 370, 372, 414, 415, 424, 469, 496, 528, 532, 533, 565, 577], "ζ = 1/2*": [38, 44, 48, 53, 53, 65, 69, 76, 82, 92, 102, 106, 139, 140, 154, 182, 184, 194, 243, 297, 314, 320, 321, 338, 373, 385, 419, 430, 446, 463, 507, 535, 536, 538, 553, 581], "ζ = 1": [36, 41, 41, 45, 51, 56, 58, 79, 81, 90, 106, 112, 130, 150, 154, 157, 196, 219, 238, 284, 297, 316, 335, 339, 376, 389, 432, 433, 444, 459, 507, 520, 539, 540, 567, 569]}, "(0, ζ, 0)": {"ζ = 0": [0, 0, 0, 37, 47, 53, 72, 73, 74, 77, 90, 114, 125, 162, 176, 179, 189, 218, 266, 279, 296, 300, 307, 350, 370, 372, 414, 415, 424, 469, 496, 528, 532, 533, 565, 577], "ζ = 1/2*": [20, 32, 39, 44, 52, 52, 68, 77, 78, 82, 97, 123, 127, 129, 152, 184, 206, 213, 255, 271, 305, 305, 323, 349, 375, 390, 398, 429, 433, 470, 501, 523, 536, 537, 566, 573], "ζ = 1": [36, 41, 41, 45, 51, 56, 58, 79, 81, 90, 106, 112, 130, 150, 154, 157, 196, 219, 238, 284, 297, 316, 335, 339, 376, 389, 432, 433, 444, 459, 507, 520, 539, 540, 567, 569]}, "(0, 0, ζ)": {"ζ = 0": [0, 0, 0, 37, 47, 53, 72, 73, 74, 77, 90, 114, 125, 162, 176, 179, 189, 218, 266, 279, 296, 300, 307, 350, 370, 372, 414, 415, 424, 469, 496, 528, 532, 533, 565, 577], "ζ = 1/4*": [11, 12, 35, 49, 57, 65, 65, 71, 72, 81, 94, 119, 121, 168, 168, 184, 186, 200, 277, 278, 292, 303, 303, 357, 359, 370, 414, 415, 427, 470, 504, 509, 542, 557, 558, 596], "ζ = 1/2": [18, 20, 37, 48, 56, 56, 62, 67, 71, 90, 118, 125, 141, 162, 166, 178, 179, 187, 283, 289, 294, 295, 297, 346, 366, 369, 415, 420, 423, 472, 490, 533, 538, 557, 566, 613]}}, "density_of_states": {"bin_width_cm-1": 40, "percent_of_modes": [3, 19, 10, 8, 7, 3, 2, 8, 6, 6, 6, 5, 4, 8, 5, 0]}, "mean_frequency_cm-1": 261, "mean_frequency_by_element_cm-1": {"Ag": 101, "Bi": 152, "Cd": 129, "O": 403}, "debye_temperature_of_the_mean_frequency_K": 501, "widest_gap_cm-1": 17, "branch_groups": [{"branches": 30, "range_cm-1": [0, 473], "kinetic_energy_percent": {"O": 41, "Ag": 29, "Cd": 20}}, {"branches": 6, "range_cm-1": [490, 613], "kinetic_energy_percent": {"O": 95}}], "zero_point_energy_meV_per_atom": 48.5, "vibrational_free_energy_meV_per_atom": {"50 K": 48, "100 K": 43, "200 K": 26, "298 K": 0, "600 K": -119, "1000 K": -334}, "vibrational_entropy_J_per_K_mol_atoms": {"50 K": 4.8, "100 K": 11.2, "200 K": 21.5, "298 K": 29.4, "600 K": 45.2, "1000 K": 57.6}, "isochoric_heat_capacity_J_per_K_mol_atoms": {"50 K": 6.9, "100 K": 11.8, "200 K": 18.1, "298 K": 21.1, "600 K": 23.8, "1000 K": 24.5}, "isochoric_specific_heat_at_298_K_J_per_g_K": 0.296, "mean_on_site_force_constant_N_per_m": {"Ag": 124, "Bi": 419, "Cd": 142, "O": 168}, "rms_displacement_along_one_axis_at_298_K_Å": null, "rms_displacement_along_one_axis_at_0_K_Å": null, "rms_displacement_by_axis_at_298_K_Å": null}, "structure": {"cell": {"a": 5.834, "b": 10.142, "c": 6.689, "beta": 107.87}, "sites": [["Ag", "2a", 0, 0, 0], ["Ag", "4g", 0, 0.3494, 0], ["Bi", "2d", 0, 0.5, 0.5], ["Cd", "4h", 0, 0.1669, 0.5], ["O", "4i", 0.1289, 0, 0.3252], ["O", "8j", 0.0926, 0.3454, 0.325]], "relaxed_in": "r²SCAN", "starting_structure": "a guess, made by putting other elements into another crystal's structure, and relaxing or resizing it with learned potentials"}, "ground_state": {"method": "r²SCAN", "program": "dft", "energy_above_hull_meV_per_atom": 0, "magnetic_order": "none"}, "notes_on_the_results": {"notes": ["No mode is imaginary at the wavevectors that were calculated. Between them the interpolation dips to 27i cm⁻¹ in a few modes, which is probably its own error. Calculated directly at q = (1/3, 0, −1/6), where it gave 25i, the lowest mode is 27 cm⁻¹.", "The zone's boundary is listed only where a wave doubles the cell. The softest mode there has 42% of its kinetic energy on Cd, 39% on Bi and 18% on O, and moves the atoms mostly along b.", "The displacements are unsettled and may be far off, and the sums at 50 to 200 K are less sure than the rest, since they rest on the longest waves, which the interpolation makes too soft.", "It's calculated as a metal, without LO–TO splitting, so if the real crystal has a gap, the top of each band of modes may be too low.", "The dispersion's lines are in the reciprocal axes of the conventional cell, and run from Γ up to the wave that doubles the primitive cell. A point with * is interpolated, which is least sure for the lowest branches, and can make a real mode imaginary. Here the interpolation may well make the lowest modes too soft."]}, "run_times": {"this_property": ["r²SCAN single point, 121 runs: from 20 s (12 atoms, 504 k-points) to 16 min (72 atoms, 96 k-points) on 16 vCPUs, summing to 4.3 h.", "phonopy, phonon spectrum and thermal properties from given force constants (12 atoms): 3 s on 4 vCPUs (AMD EPYC).", "phonopy, phonon density of states from given force constants (12 atoms): 2 s on 4 vCPUs (AMD EPYC).", "phonopy, phonon dispersion from given force constants (12 atoms): 2 s on 4 vCPUs (AMD EPYC).", "Together these used 68 vCPU-hours."]}}